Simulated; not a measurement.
{"material": "amorphous Si₇₆Al₂₄ oxide", "family": "silicate, aluminate and oxynitride glasses", "design": {"Al": 24, "Mg": 0, "Sr": 0, "La": 0, "Y": 0, "Sc": 0, "Ta": 0, "Ti": 0, "nitrogen": 0}, "nominal_atomic_percent": {"Si": 26.39, "Al": 8.33, "O": 65.28}, "method": "One small cell of this glass, which a learned potential quenched from the melt. r²SCAN in the DFT code relaxed the atoms without spin, in a cell whose volume the potential had set, and HSE06 was run on the result. A gap lies between a cell's highest filled and lowest empty levels at Γ, so tail and defect states count. The formation energy is from the elements' crystals and O₂ and N₂ molecules, with no correction. The quench is many orders of magnitude faster than any real melt's, and the glass has no hydrogen or pores, so a deposited film may be denser or lighter. This composition may crystallise or unmix when it is really melted.", "check_against_measurements": "None of these values has been checked against measurements.", "atoms_in_the_cell": {"Al": 6, "O": 51, "Si": 21}, "shows_crystalline_order": false, "formation_energy_ev_per_atom": -2.927, "r2scan_gap_ev": 4.65, "hse06_gap_ev": 5.731, "relaxation": {"converged": true, "steps": 6, "energy_change_ev": -0.087, "largest_force_left_ev_per_angstrom": 0.031}, "structure_from_the_learned_potential": {"cubic_cell_side_angstrom": 10.491, "positions_angstrom": {"Al": [[9.48, 5.662, 2.106], [6.773, 4.218, 7.801], [8.865, 7.945, 4.602], [3.781, 7.878, 7.061], [7.309, 0.346, 5.141], [0.456, 0.155, 0.274]], "O": [[7.641, 2.964, 6.93], [0.757, 4.251, 10.286], [7.248, 10.212, 8.44], [2.346, 10.336, 10.072], [8.773, 3.611, 9.634], [8.431, 6.468, 3.488], [2.318, 1.643, 8.254], [5.319, 8.677, 7.338], [5.195, 3.973, 7.174], [7.324, 9.172, 4.304], [7.019, 2.322, 4.177], [0.973, 1.822, 5.953], [9.018, 7.183, 6.129], [6.103, 8.087, 2.124], [4.881, 2.452, 2.464], [0.724, 9.579, 1.802], [2.559, 3.855, 6.913], [2.399, 7.841, 3.076], [10.287, 4.109, 2.189], [3.811, 6.196, 6.719], [6.04, 6.926, 4.409], [0.113, 6.946, 1.928], [3.825, 2.006, 0.025], [4.515, 8.965, 0.185], [4.648, 0.442, 8.584], [3.819, 5.012, 9.044], [4.42, 4.449, 0.978], [9.423, 3.151, 4.91], [7.271, 2.928, 1.389], [9.537, 10.051, 9.974], [2.941, 8.252, 8.533], [2.109, 10.205, 3.911], [6.041, 0.457, 6.255], [8.167, 5.415, 0.971], [9.984, 5.692, 8.319], [8.815, 8.011, 8.555], [10.157, 8.954, 4.068], [7.473, 5.791, 7.84], [0.209, 3.193, 7.955], [5.515, 6.607, 10.471], [4.598, 9.184, 3.903], [2.865, 8.475, 5.724], [2.117, 7.852, 0.464], [7.434, 4.805, 5.237], [10.483, 1.096, 3.57], [0.42, 1.792, 0.738], [8.926, 0.715, 5.575], [6.347, 4.241, 9.723], [2.29, 3.215, 1.805], [6.313, 4.661, 3.021], [7.225, 8.718, 0.007]], "Si": [[3.353, 1.041, 9.311], [6.365, 3.051, 2.759], [7.7, 4.064, 0.269], [0.769, 3.31, 1.174], [1.333, 7.933, 1.852], [8.797, 6.666, 7.656], [5.802, 10.17, 7.65], [3.802, 2.99, 1.333], [7.019, 5.72, 4.003], [3.011, 8.885, 4.216], [5.856, 8.091, 0.535], [5.96, 8.38, 3.681], [10.184, 4.252, 9.049], [3.836, 4.77, 7.394], [7.886, 3.268, 5.389], [4.965, 5.145, 10.143], [1.541, 2.651, 7.236], [3.042, 8.76, 10.005], [10.115, 1.688, 5.06], [8.244, 9.284, 9.351], [0.569, 10.102, 3.429]]}}, "structure_relaxed_by_dft": {"cubic_cell_side_angstrom": 10.491, "positions_angstrom": {"Al": [[9.487, 5.659, 2.085], [6.765, 4.191, 7.775], [8.898, 7.931, 4.605], [3.815, 7.839, 7.058], [7.325, 0.332, 5.187], [0.462, 0.141, 0.263]], "O": [[7.655, 2.942, 6.91], [0.744, 4.254, 10.277], [7.246, 10.22, 8.445], [2.325, 10.311, 10.033], [8.767, 3.606, 9.624], [8.443, 6.465, 3.483], [2.308, 1.688, 8.275], [5.341, 8.663, 7.341], [5.188, 3.894, 7.163], [7.328, 9.186, 4.312], [7.02, 2.348, 4.157], [0.986, 1.835, 5.958], [8.992, 7.178, 6.131], [6.094, 8.08, 2.143], [4.873, 2.47, 2.466], [0.742, 9.595, 1.823], [2.548, 3.891, 6.914], [2.406, 7.871, 3.087], [10.26, 4.085, 2.166], [3.902, 6.168, 6.66], [6.054, 6.94, 4.439], [0.135, 6.938, 1.943], [3.794, 1.99, 0.042], [4.496, 8.963, 0.206], [4.618, 0.419, 8.574], [3.853, 5.048, 9.009], [4.401, 4.447, 0.961], [9.432, 3.162, 4.9], [7.264, 2.941, 1.384], [9.535, 10.026, 9.983], [2.977, 8.174, 8.547], [2.12, 10.22, 3.962], [6.033, 0.453, 6.259], [8.182, 5.425, 0.943], [9.947, 5.691, 8.317], [8.756, 8.003, 8.549], [10.179, 8.951, 4.078], [7.423, 5.781, 7.811], [0.195, 3.21, 7.937], [5.51, 6.618, 10.487], [4.607, 9.194, 3.944], [2.869, 8.456, 5.74], [2.086, 7.858, 0.456], [7.427, 4.809, 5.243], [0.004, 1.103, 3.586], [0.436, 1.784, 0.713], [8.939, 0.724, 5.584], [6.35, 4.253, 9.72], [2.277, 3.229, 1.814], [6.332, 4.683, 3.005], [7.209, 8.734, 0.019]], "Si": [[3.335, 1.038, 9.308], [6.36, 3.074, 2.748], [7.701, 4.07, 0.256], [0.764, 3.312, 1.156], [1.343, 7.934, 1.867], [8.758, 6.655, 7.659], [5.799, 10.159, 7.658], [3.788, 2.995, 1.328], [7.027, 5.732, 4.012], [3.017, 8.89, 4.249], [5.843, 8.102, 0.546], [5.962, 8.386, 3.703], [10.174, 4.26, 9.039], [3.863, 4.761, 7.367], [7.893, 3.277, 5.381], [4.97, 5.154, 10.136], [1.542, 2.682, 7.242], [3.041, 8.735, 9.994], [10.128, 1.706, 5.067], [8.229, 9.283, 9.356], [0.595, 10.11, 3.449]]}}, "run_times": ["a learned potential's quench at 7 K/ps in LAMMPS, 4 melts to a run, 4 runs (398 to 403 atoms): 3,784 to 4,998 s each on 4 vCPUs (AMD EPYC).", "a learned potential's quench of 6 small cells in LAMMPS (78 atoms): 248 s on 4 vCPUs (AMD EPYC).", "r²SCAN relaxation, 6 runs (78 to 83 atoms): 22 to 67 s each on 16 vCPUs (AMD EPYC, Intel Xeon).", "r²SCAN single point, 6 runs (78 to 83 atoms): 5 to 18 s each on 16 vCPUs (AMD EPYC, Intel Xeon).", "HSE06 single point, 6 runs (78 to 83 atoms): 11 to 22 s each on 16 vCPUs (AMD EPYC, Intel Xeon)."]}